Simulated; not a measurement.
{"property": "segregation of a dopant, solute or vacancy to a planar fault", "host": "GaAs", "host_structure": "zinc-blende", "fault": "extrinsic stacking fault on (1 1 1)", "guest": "Ti on a site of Ga, at a charge of +1", "series": ["Guests on sites of Ga at the extrinsic stacking fault on (1 1 1) in zinc-blende GaAs"], "definition": "A segregation energy is that of the cell with the guest at a site, less that with it at the reference, 11.1 Å from the fault's middle. A negative one means that the fault binds the guest. The cell has a uniform background of opposite charge, and no free carriers. The record is for this charge alone, which needn't be the stable one. The fault is polar: in r²SCAN an electron's potential energy steps by +0.003 eV across it, as the height rises towards the cation face. So a positive guest lies 0.003 eV higher anywhere below the fault, until free carriers screen the step. Its energies are shifted to count from the crystal on the other side, with the repeated cell's own field taken out. Every method takes r²SCAN's step, so they agree more than they otherwise would. ", "method": "r²SCAN in VASP 6.6.1, with plane waves and PAW, in a fixed periodic cell of 168 sites, in which the faults lie 23 Å apart and the guest 13.9 Å from its images. The learned potential PET-MAD, which knows no charge, relaxed 24 starts, with the guest or its neighbours pushed off each site. r²SCAN relaxed every atom, from each ideal site, shaken and without symmetry. It took the PAW files As, Ga and Ti_sv, and our own optimiser moved the atoms. Any Bader charges are critic2's, on VASP's grid, and any moments are within the PAW spheres. The plane waves had a cutoff of 350 eV, with Gaussian smearing of 0.01 eV, and energies are taken to zero width. The k-mesh was 2×2×1, shifted off Γ. Each final structure was run with and without spin, unless it had closed shells and a gap of over 0.4 eV, and the lower state kept. HSE06 and PBEsol repeated the main sites as single points on r²SCAN's structures, at 350 and 350 eV. The structures were scaled by 1.002 for PBEsol, which brings the pure host to that functional's own volume. HSE06 began from r²SCAN's spin, at the one k-point (¼, ¼, ¼) and with a coarser grid for the orbitals, and its energies add r²SCAN's change from those to its own mesh and grid. There is no spin–orbit coupling, and no vibration or temperature. Neighbours are listed out to 3.00 Å, or to 1.22 times the nearest one's distance if that is more. The clean fault's and the perfect crystal's values are from smaller cells, with their own meshes and cutoffs. VASP's warning BRMIX is harmless where it comes from starting a charged cell with neutral atoms' densities.", "known_errors": "No segregation energy has been checked against a measurement. Wider or longer cells moved ten guests' energies by 0.003 eV (3%) on average, and at most by 0.019. A search with about three times the starts, and harder shakes, changed one of 32 cases drawn at random by over 0.01 eV: an interstitial H, by 0.08. None of those guests had a lone pair. Any checks and tests that are quoted were made in another program, our DFT code, on like cells. On 33 cases in semiconductors, the two programs' segregation energies differed on average by 0.005 eV (2%) in r²SCAN and 0.004 (2%) in HSE06, and at most by 0.04 of 1.5 eV.", "segregation_energy_on_the_site_nearest_the_fault's_middle_eV": {"r2SCAN": -0.054, "HSE06": -0.046, "PBEsol": -0.061}, "agreement": "The methods agree on the sign. They span 0.015, or 28% of their mean size.", "lowest_site_near_the_fault": {"height_ang": -4.52, "segregation_energy_eV": {"r2SCAN": -0.071, "HSE06": -0.064, "PBEsol": -0.081}}, "sites": [{"height_ang": -1.23, "segregation_energy_eV": {"r2SCAN": -0.054, "HSE06": -0.046, "PBEsol": -0.061}, "r2SCAN": {"without_the_guest": {"stacking": "cubic", "neighbours_ang": "4 As at 2.456"}, "neighbours_ang": "4 As at 2.479", "move_off_the_site_ang": 0.04, "bader_charge_e": 1.5, "gap_on_a_mesh_that_misses_the_band_edges_eV": 0.84}}, {"height_ang": 2.05, "segregation_energy_eV": {"r2SCAN": -0.064, "HSE06": -0.058, "PBEsol": -0.073}, "r2SCAN": {"without_the_guest": {"stacking": "hexagonal", "neighbours_ang": "3 As at 2.458, 1 As at 2.470"}, "neighbours_ang": "1 As at 2.470, 3 As at 2.480", "move_off_the_site_ang": 0.01, "bader_charge_e": 1.5, "gap_on_a_mesh_that_misses_the_band_edges_eV": 0.89}}, {"height_ang": -4.52, "segregation_energy_eV": {"r2SCAN": -0.071, "HSE06": -0.064, "PBEsol": -0.081}, "r2SCAN": {"without_the_guest": {"stacking": "hexagonal", "neighbours_ang": "3 As at 2.458, 1 As at 2.469"}, "neighbours_ang": "1 As at 2.469, 3 As at 2.480", "move_off_the_site_ang": 0.01, "bader_charge_e": 1.5, "gap_on_a_mesh_that_misses_the_band_edges_eV": 0.87}}, {"height_ang": 5.34, "segregation_energy_eV": {"r2SCAN": -0.046}, "r2SCAN": {"without_the_guest": {"stacking": "cubic", "neighbours_ang": "4 As at 2.457"}, "neighbours_ang": "3 As at 2.479, 1 As at 2.484", "move_off_the_site_ang": 0.04, "bader_charge_e": 1.5, "gap_on_a_mesh_that_misses_the_band_edges_eV": 0.81}}, {"height_ang": 8.61, "segregation_energy_eV": {"r2SCAN": 0.001}, "r2SCAN": {"without_the_guest": {"stacking": "cubic", "neighbours_ang": "4 As at 2.456"}, "neighbours_ang": "4 As at 2.478", "move_off_the_site_ang": 0.0, "bader_charge_e": 1.5, "gap_on_a_mesh_that_misses_the_band_edges_eV": 0.78}}, {"height_ang": -11.07, "role": "the reference", "stands_at_eV": 0.003, "r2SCAN": {"without_the_guest": {"stacking": "cubic", "neighbours_ang": "4 As at 2.456"}, "neighbours_ang": "4 As at 2.477", "move_off_the_site_ang": 0.01, "bader_charge_e": 1.5, "gap_on_a_mesh_that_misses_the_band_edges_eV": 0.78}}], "clean_fault_r2SCAN": {"energy_mJ_per_m2": 49.5, "expansion_along_the_normal_ang": 0.04, "volume_for_each_site_ang3": 22.85}, "perfect_crystal_r2SCAN": {"space_group": "F-43m (216)", "unstrained_cell_to_which_the_indices_refer": {"a_ang": 5.672, "b_ang": 5.672, "c_ang": 5.672, "alpha": 90.0, "beta": 90.0, "gamma": 90.0}, "bulk_modulus_at_fixed_shape_and_sites_GPa": 74, "unstrained_gap_on_its_own_denser_mesh_eV": 0.98}, "structures_r2SCAN": {"about": "The atoms are those nearest the guest, in Å from it, with z along the fault's normal.", "cell_ang": [[12.032, -6.947, 0.0], [0.0, 13.893, 0.0], [0.0, 0.0, 22.962]], "at_a_height_of_-1.23_ang": ["Ti 0.000 0.000 0.000", "As -2.036 -1.175 -0.786", "As -0.001 2.351 -0.786", "As 2.036 -1.176 -0.787", "As -0.002 0.000 2.480", "Ga 2.015 -1.163 -3.284", "Ga -2.017 -1.163 -3.284", "Ga -0.002 2.329 -3.283", "Ga 2.038 3.496 0.058", "Ga 4.047 0.018 0.058", "Ga -2.009 -3.513 0.058", "Ga 2.008 -3.514 0.058", "Ga -4.047 0.018 0.058", "Ga -2.039 3.496 0.059", "Ga 2.028 1.172 3.330", "Ga -0.002 -2.344 3.331", "Ga -2.031 1.172 3.332", "As -0.002 0.001 -4.079"], "at_the_reference": ["Ti 0.000 0.000 0.000", "As -0.003 -2.336 -0.823", "As -0.003 0.003 2.477", "As 2.022 1.171 -0.822", "As -2.024 1.169 -0.820", "Ga 2.034 -3.489 0.022", "Ga 4.039 -0.016 0.022", "Ga 2.004 1.162 -3.311", "Ga -2.039 -3.489 0.021", "Ga -0.004 -2.315 -3.312", "Ga 2.002 3.511 0.022", "Ga -4.043 -0.015 0.021", "Ga -2.011 1.162 -3.310", "Ga -2.008 3.510 0.021", "Ga 2.032 -1.172 3.300", "Ga -2.037 -1.172 3.300", "Ga -0.002 2.352 3.299"]}, "run_times": ["r²SCAN relaxation of the perfect crystal, in VASP (2 atoms): 119 s on 16 vCPUs (AMD EPYC).", "r²SCAN relaxation of a fault, with single points of it and of the perfect crystal, in VASP, 2 runs (14 to 32 atoms): 444 to 1,032 s each on 32 vCPUs (AMD EPYC).", "a search of a guest's sites and forms on the learned potential PET-MAD (168 atoms): 78 s on 16 vCPUs (Intel Xeon).", "r²SCAN runs of the wide cell without a guest, in VASP, 2 runs (168 atoms): 385 to 2,397 s each on 32 vCPUs (AMD EPYC).", "r²SCAN relaxation and single point of a guest at one site, in VASP, 6 runs (168 atoms): 2,028 to 2,750 s each on 32 vCPUs (AMD EPYC).", "HSE06 single points on r²SCAN's structures, in VASP, 4 runs (168 atoms): 1,932 to 2,912 s each on 32 vCPUs (AMD EPYC).", "PBEsol search for the perfect crystal's volume, in VASP (2 atoms): 22 s on 16 vCPUs (Intel Xeon).", "PBEsol single points on r²SCAN's structures, in VASP, 4 runs (168 atoms): 349 to 468 s each on 32 vCPUs (AMD EPYC)."]}